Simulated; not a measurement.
{"material": "P6₃/mmc WSe₂(0001) on Fd-3m ZnGa₂O₄(111)", "family": "junctions of semiconductors and insulators", "design": {"substrate": "ZnGa2O4", "film": "WSe2", "fit": 1}, "method": "One abrupt interface between two stoichiometric slabs in vacuum, at 0 K, with the film strained to the substrate. Indices are on the axes of each space group's standard setting. Each crystal was relaxed beforehand in r²SCAN+rVV10 in VASP. The learned potential PET-MAD ranked its faces and endings, and with D3 chose the arrangement, and but for magnetic metals and some other magnets set the film's thinning and inner displacements and each slab's far face, which DFT holds as they are. r²SCAN+rVV10 in our DFT code (PAW, 480 eV, dipole correction) relaxed up to 6 Å on each side of the interface, and the same atoms of each slab alone, for up to three pairs of endings. The values are those of the pair with the highest work of separation less the cost of its two cuts, which is the potential's less what the bare slabs gain in DFT. Band edges are those of the unstrained bulk crystals in HSE06, plus any spin–orbit shift from r²SCAN in VASP, lined up by the atoms' potentials in each slab's middle, and followed to the interface along any field there.", "check_against_measurements": {"summary": "The valence offsets were compared with published measurements on 103 pairs, whatever face was measured, and the conduction offsets on 40, many of them derived from measured gaps. They were 0.91 and 0.93 eV off (root mean square). Half of the valence offsets were within 0.38 eV, but 19 missed by over 1 eV, and the worst by 3.9 eV. Sorted afterwards, those with a face that is said to be made neutral by a partly filled plane, or with a warning of a field, did no better than predicting no change, and those with a gap of over 6 eV were about 1.2 eV off. The work and the dipole are unchecked. About a fifth of the library was added after this comparison: most of its magnets, ordered alloys and semimetals, every crystal of over 24 atoms, and those with Pr, Nd or a noble gas.", "properties": {"valence offset": {"bar": "missed, with a mean error in a change of 0.92 eV, against a bar of 0.35 and 1.76 for predicting no change", "least_change_taken_as_resolved": "0.95 eV"}, "conduction offset": {"bar": "missed, with a mean error in a change of 0.70 eV, against a bar of 0.35 and 1.42 for predicting no change", "least_change_taken_as_resolved": "0.95 eV"}}}, "known_limit": "Our DFT code often warns that a k-mesh, which is shifted off Γ, lacks the crystal's symmetry. For 107 bulk crystals with that warning, the HSE06 gaps were within 0.1 eV of VASP's. Its effect on the slabs is untested.", "warnings": ["Nothing tests how far the two crystals would react in time, or whether this interface could be grown. Other faces, endings or oxygen contents can give very different values."], "caution": "Some of these results are doubtful; see the notes after them.", "substrate": {"formula": "ZnGa2O4", "space_group": "Fd-3m", "lattice_lengths_A": [8.322, 8.322, 8.322], "face": "(111)", "cells_in_the_ending": 2, "outer_planes_before_relaxing": "Ga, Zn₂ at 0.6 Å, O₈ at 1.3 Å, Ga₆ at 2.4 Å", "on_the_relaxed_bare_face": "each element's outermost atom lies at a depth of 0.0 Å for Ga, 0.7 Å for Zn and 0.8 Å for O", "hse06_gap_eV": 4.42, "r2scan_rvv10_gap_without_spin_orbit_coupling_eV": 3.2, "spin_orbit_coupling_included": true, "bare_ionisation_energy_eV": 6.49, "bare_electron_affinity_eV": 2.07}, "film": {"formula": "WSe2", "space_group": "P6_3/mmc", "lattice_lengths_A": [3.299, 3.299, 13.083], "face": "(0001)", "cells_in_the_ending": 1, "outer_planes_before_relaxing": "Se, W at 1.7 Å", "on_the_relaxed_bare_face": "each element's outermost atom lies at a depth of 0.0 Å for Se and 1.6 Å for W", "note": "The lattice lengths are the unstrained crystal's, and the bare levels the strained film's.", "hse06_gap_eV": 1.42, "r2scan_rvv10_gap_without_spin_orbit_coupling_eV": 1.12, "spin_orbit_coupling_included": true, "bare_ionisation_energy_eV": 5.26, "bare_electron_affinity_eV": 3.85}, "fit": "6 cells of WSe₂(0001) on 2 of ZnGa₂O₄(111), with [1-100] along [1-10], in 60.0 Å² and 184 atoms; the film is strained by +3.0% and +3.0% in the plane and −1.1% along its normal", "values": {"valence_offset_eV": 0.32, "conduction_offset_eV": -2.68, "work_of_separation_J_per_m2": 0.76, "shortest_distance_across_A": 2.35, "interface_dipole_eV": -0.91, "alignment": "straddling (type I), with the lower conduction edge in WSe₂ and the higher valence edge in WSe₂"}, "standard_errors": {}, "definitions": {"valence_offset_eV": "The film's valence edge less the substrate's.", "conduction_offset_eV": "The film's conduction edge less the substrate's.", "work_of_separation_J_per_m2": "The energy to part the interface into two relaxed slabs, with the film still strained.", "shortest_distance_across_A": "The shortest distance between an atom of the substrate and one of the film.", "interface_dipole_eV": "How far joining raises the film's levels against the substrate's, from where a common vacuum level puts them."}, "search": ["the learned potential PET-MAD, with D3's dispersion, relaxed 32 placings, and has a work of separation of 0.82 J/m² for this one", "ZnGa₂O₄(111) is made neutral by a partly filled outer plane, and ends, before relaxing and in 2 cells of its face, in Ga, Zn₂ at 0.6 Å, O₈ at 1.3 Å, Ga₆ at 2.4 Å", "WSe₂ ends, before relaxing and in one cell of its face, in Se, W at 1.7 Å"], "other_endings": [], "bonding": "shortest distance across 2.35 Å (Se–Ga, the film's atom first); contacts within 1.17 times their covalent radii and 0.7 Å of both atoms' shortest: Se–Ga 1.7 per nm² at 2.35 Å", "structure": {"cell_A": [[-2.942, 5.096, 0.0], [-8.827, -5.096, 0.0], [0.0, 0.0, 57.6]], "symbols": "Ga Zn Zn O O O O O O O O Ga Ga Ga Ga Ga Ga O O O O O O O O Zn Zn Ga Ga Zn Zn O O O O O O O O Ga Ga Ga Ga Ga Ga O O O O O O O O Zn Zn Ga Ga Zn Zn O O O O O O O O Ga Ga Ga Ga Ga Ga O O O O O O O O Zn Zn Ga Ga Zn Zn O O O O O O O O Ga Ga Ga Ga Ga Ga O O O O O O O O Zn Zn Ga Se W Se Se W Se Se W Se Se W Se Se W Se Se W Se Se W Se Se W Se Se W Se Se W Se Se W Se Se W Se Se W Se Se W Se Se W Se Se W Se Se W Se Se W Se Se W Se Se W Se Se W Se Se W Se Se W Se Se W Se", "substrate_atoms": 112, "positions_from_the_learned_potential_A": [[-5.89, 3.39, 6.91], [-8.92, 1.65, 7.61], [-2.86, 1.74, 7.64], [-7.44, -2.47, 7.93], [-7.25, 2.6, 7.77], [-8.8, -0.12, 7.93], [-4.54, 2.58, 7.76], [-10.18, -2.48, 7.97], [-2.98, -0.13, 7.75], [-0.04, -0.02, 8.06], [-5.85, 0.02, 8.08], [-4.49, -0.83, 9.1], [-4.32, 4.3, 9.13], [-5.91, 1.62, 9.1], [-10.25, -0.83, 8.92], [-7.38, -0.87, 8.9], [-8.79, -3.37, 8.92], [-2.94, -1.69, 9.95], [-8.81, -1.69, 10.06], [-7.22, 0.8, 10.23], [-10.45, 0.76, 10.2], [-5.86, -1.56, 10.23], [-1.37, 0.77, 10.24], [-4.5, 0.8, 10.21], [-2.96, 3.53, 10.24], [-5.93, -3.42, 10.86], [-2.9, 1.72, 10.9], [-8.79, -5.08, 11.44], [-5.92, -0.02, 11.46], [-5.88, 3.4, 12.04], [-8.84, -1.7, 11.99], [-4.55, -0.77, 12.71], [-1.34, -0.77, 12.71], [-5.88, 1.54, 12.71], [-10.43, -0.77, 12.71], [-7.22, -0.77, 12.71], [-8.83, -3.55, 12.71], [-8.83, 1.7, 12.82], [-2.94, 1.7, 12.82], [-1.47, 0.85, 13.86], [-7.36, -4.25, 13.86], [-2.94, 3.4, 13.86], [-7.36, 0.85, 13.86], [-4.41, 0.85, 13.86], [-5.88, -1.7, 13.86], [-8.83, -5.1, 14.9], [-5.88, 0.0, 14.9], [-4.28, 2.47, 15.01], [-4.55, -2.63, 15.01], [-2.94, 0.16, 15.01], [-7.22, -2.63, 15.01], [-1.61, 2.47, 15.01], [-8.83, 0.16, 15.01], [-5.88, 3.4, 15.66], [-8.83, -1.7, 15.66], [-5.88, -3.4, 16.26], [-2.94, 1.7, 16.26], [-8.83, -5.1, 16.86], [-5.88, 0.0, 16.86], [-1.61, 0.93, 17.52], [-7.22, -4.17, 17.52], [-2.94, 3.24, 17.52], [-7.49, 0.93, 17.52], [-4.28, 0.93, 17.52], [-5.88, -1.85, 17.52], [-5.88, 3.4, 17.63], [-8.83, -1.7, 17.63], [-7.36, -2.55, 18.67], [-4.41, -2.55, 18.67], [-8.83, 0.0, 18.67], [-4.41, 2.55, 18.67], [-1.47, 2.55, 18.67], [-2.94, -0.0, 18.67], [-5.88, -3.4, 19.7], [-2.94, 1.7, 19.7], [-10.16, -0.93, 19.81], [-1.61, -0.93, 19.81], [-8.83, -3.24, 19.81], [-4.28, -0.93, 19.81], [-7.49, -0.93, 19.81], [-5.88, 1.85, 19.81], [-8.82, -5.09, 20.56], [-5.89, -0.0, 20.48], [-2.91, -1.68, 21.06], [-8.87, -1.72, 21.1], [-5.93, -3.42, 21.64], [-2.9, 1.72, 21.67], [-7.48, -2.47, 22.29], [-4.31, -2.49, 22.28], [-8.82, -0.14, 22.29], [-4.54, 2.61, 22.29], [-10.15, -2.47, 22.35], [-2.95, -0.14, 22.29], [-2.95, 5.09, 22.49], [-5.89, -0.0, 22.5], [-4.35, -0.87, 23.4], [-4.39, 4.26, 23.63], [-5.88, 1.76, 23.4], [-10.33, -0.86, 23.62], [-7.44, -0.9, 23.39], [-8.85, -3.42, 23.63], [-2.99, -1.72, 24.44], [-8.78, -1.67, 24.48], [-7.22, 0.79, 24.67], [-7.45, -4.3, 24.58], [-5.86, -1.55, 24.67], [-1.38, 0.77, 24.63], [-4.54, 0.78, 24.66], [-2.96, 3.51, 24.62], [-5.94, -3.43, 25.01], [-2.89, 1.73, 24.95], [-5.88, 0.0, 25.62], [-3.88, -0.03, 50.69], [-2.9, 1.67, 49.06], [-3.88, -0.03, 47.43], [-2.92, 1.67, 44.1], [-3.9, -0.03, 42.46], [-2.92, 1.67, 40.83], [-3.9, -0.03, 37.63], [-2.92, 1.67, 36.0], [-3.9, -0.03, 34.36], [-2.9, 1.71, 31.05], [-3.82, -0.01, 29.45], [-2.91, 1.7, 27.8], [-6.83, -1.73, 50.69], [-5.85, -0.03, 49.06], [-6.83, -1.73, 47.43], [-5.86, -0.03, 44.1], [-6.84, -1.73, 42.46], [-5.86, -0.03, 40.83], [-6.84, -1.73, 37.63], [-5.86, -0.03, 36.0], [-6.84, -1.73, 34.36], [-5.87, -0.0, 31.03], [-6.91, -1.77, 29.45], [-5.87, 0.0, 27.98], [-6.83, 1.67, 50.69], [-5.85, 3.37, 49.06], [-6.83, 1.67, 47.43], [-5.86, 3.37, 44.1], [-6.84, 1.67, 42.46], [-5.86, 3.37, 40.83], [-6.84, 1.67, 37.63], [-5.86, 3.37, 36.0], [-6.84, 1.67, 34.36], [-5.84, 3.4, 31.09], [-6.88, 1.77, 29.46], [-5.86, 3.4, 27.78], [-9.77, -3.43, 50.69], [-8.79, -1.73, 49.06], [-9.77, -3.43, 47.43], [-8.8, -1.73, 44.1], [-9.78, -3.43, 42.46], [-8.8, -1.73, 40.83], [-9.78, -3.43, 37.63], [-8.8, -1.73, 36.0], [-9.78, -3.43, 34.36], [-8.84, -1.72, 31.06], [-9.77, -3.42, 29.41], [-8.82, -1.72, 27.77], [-9.77, -0.03, 50.69], [-8.79, 1.67, 49.06], [-9.77, -0.03, 47.43], [-8.8, 1.67, 44.1], [-9.78, -0.03, 42.46], [-8.8, 1.67, 40.83], [-9.78, -0.03, 37.63], [-8.8, 1.67, 36.0], [-9.78, -0.03, 34.36], [-8.84, 1.67, 31.08], [-9.81, -0.02, 29.41], [-8.82, 1.69, 27.81], [-3.88, 3.37, 50.69], [-11.73, -0.03, 49.06], [-3.88, 3.37, 47.43], [-11.74, -0.03, 44.1], [-3.9, 3.37, 42.46], [-11.74, -0.03, 40.83], [-3.9, 3.37, 37.63], [-11.74, -0.03, 36.0], [-3.9, 3.37, 34.36], [-11.75, -0.01, 31.05], [-3.91, 3.41, 29.42], [-11.75, -0.02, 27.74]], "relaxed_positions_A": [[-5.89, 3.39, 6.91], [-8.92, 1.65, 7.61], [-2.86, 1.74, 7.64], [-7.44, -2.47, 7.93], [-7.25, 2.6, 7.77], [-8.8, -0.12, 7.93], [-4.54, 2.58, 7.76], [-10.18, -2.48, 7.97], [-2.98, -0.13, 7.75], [-0.04, -0.02, 8.06], [-5.85, 0.02, 8.08], [-4.49, -0.83, 9.1], [-4.32, 4.3, 9.13], [-5.91, 1.62, 9.1], [-10.25, -0.83, 8.92], [-7.38, -0.87, 8.9], [-8.79, -3.37, 8.92], [-2.94, -1.69, 9.95], [-8.81, -1.69, 10.06], [-7.22, 0.8, 10.23], [-10.45, 0.76, 10.2], [-5.86, -1.56, 10.23], [-1.37, 0.77, 10.24], [-4.5, 0.8, 10.21], [-2.96, 3.53, 10.24], [-5.93, -3.42, 10.86], [-2.9, 1.72, 10.9], [-8.79, -5.08, 11.44], [-5.92, -0.02, 11.46], [-5.88, 3.4, 12.04], [-8.84, -1.7, 11.99], [-4.55, -0.77, 12.71], [-1.34, -0.77, 12.71], [-5.88, 1.54, 12.71], [-10.43, -0.77, 12.71], [-7.22, -0.77, 12.71], [-8.83, -3.55, 12.71], [-8.83, 1.7, 12.82], [-2.94, 1.7, 12.82], [-1.47, 0.85, 13.86], [-7.36, -4.25, 13.86], [-2.94, 3.4, 13.86], [-7.36, 0.85, 13.86], [-4.41, 0.85, 13.86], [-5.88, -1.7, 13.86], [-8.83, -5.1, 14.9], [-5.88, 0.0, 14.9], [-4.28, 2.47, 15.01], [-4.55, -2.63, 15.01], [-2.94, 0.16, 15.01], [-7.22, -2.63, 15.01], [-1.61, 2.47, 15.01], [-8.83, 0.16, 15.01], [-5.88, 3.4, 15.66], [-8.83, -1.7, 15.66], [-5.88, -3.4, 16.26], [-2.94, 1.7, 16.26], [-8.83, -5.1, 16.86], [-5.88, 0.0, 16.86], [-1.61, 0.93, 17.52], [-7.22, -4.17, 17.52], [-2.94, 3.24, 17.52], [-7.49, 0.93, 17.52], [-4.28, 0.93, 17.52], [-5.88, -1.85, 17.52], [-5.88, 3.4, 17.63], [-8.83, -1.7, 17.63], [-7.36, -2.55, 18.67], [-4.41, -2.55, 18.67], [-8.83, 0.0, 18.67], [-4.41, 2.55, 18.67], [-1.47, 2.55, 18.67], [-2.94, 0.0, 18.67], [-5.88, -3.4, 19.7], [-2.94, 1.7, 19.7], [-10.16, -0.93, 19.81], [-1.61, -0.93, 19.81], [-8.83, -3.24, 19.81], [-4.28, -0.93, 19.81], [-7.49, -0.93, 19.81], [-5.88, 1.85, 19.81], [-8.82, -5.09, 20.54], [-5.89, -0.0, 20.46], [-2.9, -1.68, 21.05], [-8.87, -1.72, 21.09], [-5.93, -3.42, 21.63], [-2.9, 1.72, 21.66], [-7.48, -2.48, 22.31], [-4.31, -2.49, 22.28], [-8.83, -0.14, 22.31], [-4.54, 2.62, 22.3], [-10.16, -2.47, 22.36], [-2.94, -0.14, 22.3], [-2.95, 5.09, 22.5], [-5.89, -0.0, 22.49], [-4.35, -0.87, 23.38], [-4.39, 4.26, 23.62], [-5.87, 1.77, 23.38], [-10.33, -0.86, 23.62], [-7.43, -0.89, 23.38], [-8.85, -3.42, 23.62], [-2.99, -1.73, 24.45], [-8.78, -1.67, 24.5], [-7.22, 0.8, 24.66], [-7.47, -4.31, 24.62], [-5.86, -1.55, 24.66], [-1.37, 0.76, 24.65], [-4.54, 0.78, 24.65], [-2.97, 3.52, 24.65], [-5.93, -3.42, 24.88], [-2.89, 1.73, 24.85], [-5.88, 0.0, 25.58], [-3.9, -0.01, 50.57], [-2.92, 1.69, 48.94], [-3.9, -0.01, 47.31], [-2.93, 1.69, 43.98], [-3.91, -0.01, 42.34], [-2.93, 1.69, 40.71], [-3.91, -0.01, 37.51], [-2.93, 1.69, 35.88], [-3.91, -0.01, 34.24], [-2.9, 1.71, 31.0], [-3.83, -0.02, 29.4], [-2.92, 1.69, 27.74], [-6.84, -1.71, 50.57], [-5.86, -0.01, 48.94], [-6.84, -1.71, 47.31], [-5.87, -0.01, 43.98], [-6.85, -1.71, 42.34], [-5.87, -0.01, 40.71], [-6.85, -1.71, 37.51], [-5.87, -0.01, 35.88], [-6.85, -1.71, 34.24], [-5.88, -0.01, 30.98], [-6.92, -1.77, 29.4], [-5.88, 0.0, 27.93], [-6.84, 1.69, 50.57], [-5.86, 3.38, 48.94], [-6.84, 1.69, 47.31], [-5.87, 3.38, 43.98], [-6.85, 1.69, 42.34], [-5.87, 3.39, 40.71], [-6.85, 1.69, 37.51], [-5.87, 3.39, 35.88], [-6.85, 1.69, 34.24], [-5.84, 3.4, 31.05], [-6.88, 1.78, 29.41], [-5.86, 3.4, 27.71], [-9.78, -3.41, 50.57], [-8.8, -1.71, 48.94], [-9.78, -3.41, 47.31], [-8.81, -1.71, 43.98], [-9.8, -3.41, 42.34], [-8.82, -1.71, 40.71], [-9.79, -3.41, 37.51], [-8.81, -1.71, 35.88], [-9.79, -3.41, 34.24], [-8.85, -1.72, 31.02], [-9.78, -3.41, 29.34], [-8.82, -1.72, 27.68], [-9.78, -0.01, 50.57], [-8.8, 1.69, 48.94], [-9.78, -0.01, 47.31], [-8.81, 1.69, 43.98], [-9.8, -0.01, 42.34], [-8.82, 1.69, 40.71], [-9.79, -0.01, 37.51], [-8.81, 1.69, 35.88], [-9.79, -0.01, 34.24], [-8.85, 1.67, 31.03], [-9.8, -0.04, 29.35], [-8.83, 1.69, 27.75], [-3.9, 3.38, 50.57], [-11.75, -0.01, 48.94], [-3.9, 3.38, 47.31], [-11.76, -0.01, 43.98], [-3.91, 3.38, 42.34], [-11.76, -0.01, 40.71], [-3.91, 3.39, 37.51], [-11.76, -0.01, 35.88], [-3.91, 3.38, 34.24], [-11.76, -0.01, 30.98], [-3.92, 3.39, 29.36], [-11.75, -0.02, 27.68]], "largest_force_eV_per_A": 0.069}, "notes_on_the_results": {"warnings": ["Alone, the slab of ZnGa₂O₄ carries a field, by which its bare levels were moved 0.12 eV.", "Alone, the slab of ZnGa₂O₄ has states deep in its gap, as a face that isn't fully reconstructed does. Its bare levels, the dipole and the work may therefore be far from a real surface's, and so may the line-up where the crystals hardly bond."]}, "run_times": ["structure search with the learned potential PET-MAD and D3 (184 atoms): 476 s on 16 vCPUs (AMD EPYC).", "r²SCAN+rVV10 potentials and edges of a bulk crystal in our DFT code, 2 runs (6 to 14 atoms): 4 to 6 s each on 16 vCPUs (AMD EPYC).", "HSE06 band edges of a bulk crystal in our DFT code, 2 runs (6 to 14 atoms): 15 to 18 s each on 16 vCPUs (AMD EPYC, Intel Xeon).", "r²SCAN+rVV10 relaxation of a slab in our DFT code, 3 runs (72 to 184 atoms): 97 to 1,179 s each on 16 vCPUs (AMD EPYC).", "r²SCAN+rVV10 single point of a slab in our DFT code, 3 runs (72 to 184 atoms): 50 to 397 s each on 16 vCPUs (AMD EPYC)."]}